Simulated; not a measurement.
{"material": "Fm-3m PtSn₂(110) on P31c Si₃N₄(10-10)", "family": "metals on semiconductors and insulators", "design": {"substrate": "Si3N4 P31c", "film": "PtSn2", "fit": 1}, "method": "One abrupt interface between two stoichiometric slabs in vacuum, at 0 K, with the film strained to the substrate. Indices are on the axes of each space group's standard setting. Each crystal was relaxed beforehand in r²SCAN+rVV10 in VASP. The learned potential PET-MAD ranked its faces and endings, and with D3 chose the arrangement, and but for magnetic metals and some other magnets set the film's thinning and inner displacements and each slab's far face, which DFT holds as they are. r²SCAN+rVV10 in our DFT code (PAW, 480 eV, dipole correction) relaxed up to 6 Å on each side of the interface, and the same atoms of each slab alone, for up to three pairs of endings. The values are those of the pair with the highest work of separation less the cost of its two cuts, which is the potential's less what the bare slabs gain in DFT. Band edges are those of the unstrained bulk crystals in HSE06, plus any spin–orbit shift from r²SCAN in VASP, lined up by the atoms' potentials in each slab's middle, and followed to the interface along any field there.", "check_against_measurements": {"summary": "The barriers were compared with published measurements on 249 pairs, whatever face was measured and with a pair's two barriers related by its measured gap, and were 0.45 eV off for electrons and 0.53 for holes (root mean square), with the largest misses on wide gaps. Their differences between two substrates under one metal beat predicting none, though for electrons only narrowly without the gaps of over 5 eV, but those between two metals on one substrate didn't: they were 0.44 eV off against 0.38, though 70% of those measured at 0.2 eV or more had the right sign. The works were compared with those of 62 pairs, mostly from liquid drops on ceramics or glass and then raised by 28% (the median by which the solid metals' calculated surface energies exceed their liquids' measured surface tensions), and were 0.76 J/m² too high on average, most of all on nitrides, SiC and diamond, and their differences were worse than predicting none (1.04 against 0.54 J/m²). The dipole is unchecked. Where two metals' barriers were calculated to differ by 0.65 eV or more, the measured difference was typically a third of that, so a ranking of metals is the calculation's, and may not hold in real contacts. The 25 electron barriers that were calculated at 0.6 eV or less, with 1.5 eV or more for holes, were 0.5 eV too low on average. About a fifth of the library was added after this comparison: most of its magnets, ordered alloys and semimetals, every crystal of over 24 atoms, and those with Pr, Nd or a noble gas. Eleven electron barriers with those metals, seven of them Cr's, were then 0.77 eV off, or 0.43 without Cr on BN, which was 2.2 eV too low. Three more were stopped unfinished.", "properties": {"electron barrier": {"bar": "missed, with an error in a change of substrate of 0.63 eV, against a bar of 0.40 and 1.31 for predicting no change", "least_change_taken_as_resolved": "0.65 eV"}, "hole barrier": {"bar": "missed, with an error in a change of substrate of 0.80 eV, against a bar of 0.40 and 1.71 for predicting no change", "least_change_taken_as_resolved": "0.8 eV"}}, "failed": {"a barrier's change between two metals on one substrate": "an error of 0.44 eV, against a bar of 0.40 and 0.38 for predicting no change", "work of separation": "an error in a change of 1.04 J/m², against a bar of 0.45 and 0.54 for predicting no change"}}, "known_limit": "Against measurements of liquid metals on crystals with a gap, this method's works of separation did worse than predicting no change. They are those of ideal, clean faces, and can be many times the measured ones, above all on diamond, SiC and nitrides.", "warnings": ["Only those faces of Si₃N₄ that have small cells were tried, so it may have one of lower energy.", "Nothing tests how far the two crystals would react in time, or whether this interface could be grown. Other faces, endings or oxygen contents can give very different values."], "caution": "Some of these results are doubtful; see the notes after them.", "substrate": {"formula": "Si3N4", "space_group": "P31c", "lattice_lengths_A": [7.744, 7.744, 5.614], "face": "(10-10)", "cells_in_the_ending": 1, "outer_planes_before_relaxing": "Si, SiN at 0.7 Å, N₄ at 1.2 Å, Si at 1.7 Å (the cut goes through a plane of Si₂, and leaves it partly filled, with Si)", "on_the_relaxed_bare_face": "each element's outermost atom lies at a depth of 0.0 Å for Si and 0.1 Å for N", "hse06_gap_eV": 6.14, "r2scan_rvv10_gap_without_spin_orbit_coupling_eV": 5.31, "spin_orbit_coupling_included": false, "bare_ionisation_energy_eV": 6.66, "bare_electron_affinity_eV": 0.52}, "film": {"formula": "PtSn2", "space_group": "Fm-3m", "lattice_lengths_A": [6.455, 6.455, 6.455], "face": "(110)", "cells_in_the_ending": 1, "outer_planes_before_relaxing": "PtSn₂, PtSn₂ at 2.3 Å", "on_the_relaxed_bare_face": "each element's outermost atom lies at a depth of 0.0 Å for Sn and 0.3 Å for Pt", "note": "The lattice lengths are the unstrained crystal's, and the bare levels the strained film's.", "bare_work_function_eV": 4.47}, "fit": "3 cells of PtSn₂(110) on 2 of Si₃N₄(10-10), with [1-1-2] along [1-210], in 86.9 Å² and 222 atoms; the film is strained by +0.4% and −2.0% in the plane and +1.1% along its normal", "values": {"electron_barrier_eV": 4.45, "hole_barrier_eV": 1.69, "work_of_separation_J_per_m2": 1.63, "shortest_distance_across_A": 2.08, "interface_dipole_eV": -0.49}, "standard_errors": {}, "definitions": {"electron_barrier_eV": "The substrate's conduction edge less the Fermi level.", "hole_barrier_eV": "The Fermi level less the substrate's valence edge.", "work_of_separation_J_per_m2": "The energy to part the interface into two relaxed slabs, with the film still strained.", "shortest_distance_across_A": "The shortest distance between an atom of the substrate and one of the film.", "interface_dipole_eV": "How far joining raises the film's levels against the substrate's, from where a common vacuum level puts them."}, "search": ["the learned potential PET-MAD, with D3's dispersion, relaxed 32 placings of 2 pairs of endings, and has a work of separation of 1.73 J/m² for this one", "Si₃N₄ ends, before relaxing and in one cell of its face, in Si, SiN at 0.7 Å, N₄ at 1.2 Å, Si at 1.7 Å (the cut goes through a plane of Si₂, and leaves it partly filled, with Si)", "PtSn₂ ends, before relaxing and in one cell of its face, in PtSn₂, PtSn₂ at 2.3 Å"], "other_endings": ["in the same DFT with Si₃N₄ ending in N₂, Si₂N at 0.5 Å, Si at 1.1 Å, Si at 1.7 Å (the cut goes through a plane of N₄, and leaves it partly filled, with N₂), which ranks 0.51 J/m² behind: electron barrier 3.90 eV, hole barrier 2.24 eV, dipole −1.73 eV and work of separation 1.35 J/m², with a bare ionisation energy of 8.44 eV for Si₃N₄ and Sn–N nearest across (its joined cell's furthest atom, of Sn, moved 1.73 Å; less sure, for a rearranged joined cell and a rearranged bare slab)"], "bonding": "shortest distance across 2.08 Å (Sn–N, the film's atom first); contacts within 1.17 times their covalent radii and 0.7 Å of both atoms' shortest: Sn–N 4.6 per nm² at 2.08–2.13 Å, Pt–Si 2.3 per nm² at 2.46 Å, Sn–Si 2.3 per nm² at 2.55–2.61 Å", "structure": {"cell_A": [[0.0, 7.744, 0.0], [-11.227, 0.0, 0.0], [0.0, 0.0, 46.08]], "symbols": "Si Si N N N N N Si Si Si Si N N N N N N Si Si Si Si N N N N N Si Si Si Si N N N N N Si Si Si Si N N N N N N Si Si Si Si N N N N N Si Si Si Si N N N N N Si Si Si Si N N N N N N Si Si Si Si N N N N N Si Si Si Si N N N N N Si Si Si Si N N N N N N Si Si Si Si N N N N N Si Si Si Si N N N N N Si Si Si Si N N N N N N Si Si Si Si N N N N N Si Si Si Si N N N N N Si Si Si Si N N N N N N Si Si Si Si N N N N N Si Si Pt Sn Sn Pt Sn Sn Pt Sn Sn Pt Sn Sn Pt Sn Sn Pt Sn Sn Pt Sn Sn Pt Sn Sn Pt Sn Sn Pt Sn Sn Pt Sn Sn Pt Sn Sn Pt Sn Sn Pt Sn Sn Pt Sn Sn Pt Sn Sn Pt Sn Sn Pt Sn Sn", "substrate_atoms": 168, "positions_from_the_learned_potential_A": [[-0.04, 0.75, 6.6], [-2.97, 2.34, 7.22], [-4.02, 1.05, 6.74], [-1.34, 1.63, 7.07], [-3.43, 3.83, 6.88], [-5.53, 6.88, 7.09], [-2.66, 6.31, 7.45], [-3.93, 7.31, 7.7], [-1.16, 6.42, 8.21], [-1.21, 1.58, 8.89], [-2.96, 4.72, 8.19], [-1.27, 4.86, 8.89], [-2.72, 2.3, 9.04], [-4.03, 7.73, 9.37], [-1.15, 7.7, 9.38], [-5.45, 2.43, 9.38], [-4.15, 4.97, 9.5], [-0.03, 4.11, 9.82], [-4.01, 1.61, 9.9], [-4.0, 6.41, 10.45], [-1.17, 7.4, 11.06], [-5.39, 6.51, 11.48], [-2.6, 6.5, 11.45], [-0.32, 3.87, 11.55], [-4.08, 1.69, 11.62], [-1.28, 1.16, 11.93], [-0.0, 2.3, 12.2], [-0.0, 5.22, 12.58], [-2.81, 1.35, 12.75], [-2.81, 6.17, 13.13], [-4.08, 5.03, 13.4], [-1.28, 5.56, 13.71], [-3.12, 7.74, 13.78], [-5.4, 2.66, 13.89], [-2.59, 2.63, 13.91], [-3.97, 3.56, 14.32], [-1.17, 2.56, 14.9], [-1.17, 5.5, 15.44], [-2.81, 0.22, 15.47], [-1.28, 1.03, 15.71], [-2.59, 6.32, 16.0], [-3.97, 3.87, 16.02], [-1.16, 3.87, 16.02], [-5.4, 6.32, 16.04], [-4.08, 1.03, 16.32], [-0.0, 0.22, 16.57], [-3.97, 5.5, 16.6], [-3.97, 2.56, 17.14], [-1.17, 3.56, 17.72], [-5.4, 2.63, 18.13], [-2.59, 2.66, 18.15], [-0.32, 0.0, 18.25], [-4.08, 5.56, 18.33], [-1.28, 5.03, 18.64], [-0.0, 6.17, 18.91], [-0.0, 1.35, 19.29], [-2.81, 5.22, 19.46], [-2.81, 2.3, 19.84], [-4.08, 1.16, 20.11], [-1.28, 1.69, 20.41], [-3.11, 3.88, 20.51], [-5.38, 6.52, 20.58], [-2.57, 6.49, 20.61], [-3.96, 7.42, 21.02], [-1.15, 6.42, 21.61], [-1.16, 1.64, 22.14], [-2.79, 4.1, 22.21], [-1.27, 4.92, 22.52], [-2.59, 2.45, 22.7], [-3.99, 7.73, 22.7], [-1.15, 0.01, 22.7], [-5.39, 2.51, 22.67], [-4.05, 4.89, 23.09], [-11.19, 4.12, 23.4], [-4.02, 1.63, 23.21], [-4.0, 6.43, 23.89], [-1.13, 7.34, 24.37], [-5.42, 6.51, 24.83], [-2.69, 6.82, 24.94], [-0.23, 3.76, 25.08], [-4.14, 1.63, 24.94], [-1.31, 1.08, 25.29], [-0.02, 2.17, 25.64], [-2.96, 0.64, 25.7], [-5.66, 0.75, 6.6], [-8.59, 2.34, 7.22], [-9.63, 1.05, 6.74], [-6.95, 1.63, 7.07], [-9.04, 3.83, 6.88], [-11.15, 6.88, 7.09], [-8.28, 6.31, 7.45], [-9.55, 7.31, 7.7], [-6.77, 6.42, 8.21], [-6.82, 1.58, 8.89], [-8.57, 4.72, 8.19], [-6.88, 4.86, 8.89], [-8.33, 2.3, 9.04], [-9.64, 7.73, 9.37], [-6.77, 7.7, 9.38], [-11.06, 2.43, 9.38], [-9.76, 4.97, 9.5], [-5.64, 4.11, 9.82], [-9.63, 1.61, 9.9], [-9.61, 6.41, 10.45], [-6.79, 7.4, 11.06], [-11.0, 6.51, 11.48], [-8.21, 6.5, 11.45], [-5.93, 3.87, 11.55], [-9.7, 1.69, 11.62], [-6.89, 1.16, 11.93], [-5.61, 2.3, 12.2], [-5.61, 5.22, 12.58], [-8.42, 1.35, 12.75], [-8.42, 6.17, 13.13], [-9.7, 5.03, 13.4], [-6.89, 5.56, 13.71], [-8.74, 7.74, 13.78], [-11.01, 2.66, 13.89], [-8.2, 2.63, 13.91], [-9.59, 3.56, 14.32], [-6.78, 2.56, 14.9], [-6.78, 5.5, 15.44], [-8.42, 0.22, 15.47], [-6.89, 1.03, 15.71], [-8.2, 6.32, 16.0], [-9.58, 3.87, 16.02], [-6.78, 3.87, 16.02], [-11.01, 6.32, 16.04], [-9.7, 1.03, 16.32], [-5.61, 0.22, 16.57], [-9.59, 5.5, 16.6], [-9.59, 2.56, 17.14], [-6.78, 3.56, 17.72], [-11.01, 2.63, 18.13], [-8.2, 2.66, 18.15], [-5.93, 0.0, 18.25], [-9.7, 5.56, 18.33], [-6.89, 5.03, 18.64], [-5.61, 6.17, 18.91], [-5.61, 1.35, 19.29], [-8.42, 5.22, 19.46], [-8.42, 2.3, 19.84], [-9.7, 1.16, 20.11], [-6.9, 1.69, 20.39], [-8.74, 3.88, 20.5], [-11.0, 6.51, 20.59], [-8.19, 6.5, 20.6], [-9.58, 7.42, 21.01], [-6.77, 6.45, 21.6], [-6.78, 1.66, 22.12], [-8.41, 4.11, 22.19], [-6.89, 4.94, 22.45], [-8.2, 2.46, 22.7], [-9.6, 0.01, 22.68], [-6.75, 0.04, 22.68], [-11.02, 2.5, 22.73], [-9.64, 4.92, 23.11], [-5.62, 4.11, 23.32], [-9.61, 1.64, 23.24], [-9.57, 6.48, 23.88], [-6.71, 7.48, 24.38], [-11.0, 6.49, 24.81], [-8.26, 6.92, 24.92], [-6.04, 3.8, 24.95], [-9.73, 1.6, 24.98], [-6.83, 1.14, 25.41], [-5.58, 2.33, 25.68], [-8.48, 0.73, 25.78], [-1.09, 4.59, 39.23], [-9.51, 4.63, 39.48], [-0.17, 1.97, 39.48], [-1.1, 0.71, 37.02], [-2.06, 3.3, 37.11], [-0.14, 5.88, 37.1], [-1.1, 4.59, 34.79], [-9.53, 4.6, 34.79], [-0.16, 1.99, 34.79], [-1.1, 0.71, 32.48], [-2.04, 3.31, 32.48], [-0.16, 5.86, 32.48], [-1.19, 4.6, 30.3], [-9.62, 4.62, 30.14], [-0.15, 2.11, 30.24], [-0.81, 1.37, 27.81], [-2.14, 3.76, 27.82], [-11.0, 5.24, 26.53], [-4.84, 7.17, 39.23], [-2.02, 7.21, 39.48], [-3.91, 4.55, 39.48], [-4.84, 3.3, 37.02], [-5.8, 5.88, 37.11], [-3.88, 0.71, 37.1], [-4.84, 7.17, 34.79], [-2.04, 7.18, 34.79], [-3.9, 4.57, 34.79], [-4.84, 3.29, 32.48], [-5.78, 5.89, 32.48], [-3.9, 0.7, 32.48], [-4.75, 7.23, 30.25], [-1.81, 7.21, 29.99], [-4.02, 4.64, 30.08], [-4.97, 3.17, 27.89], [-6.08, 5.27, 26.45], [-3.73, 0.77, 28.12], [-8.58, 2.01, 39.23], [-5.77, 2.05, 39.48], [-7.65, 7.13, 39.48], [-8.58, 5.88, 37.02], [-9.54, 0.72, 37.11], [-7.62, 3.29, 37.1], [-8.58, 2.0, 34.79], [-5.78, 2.02, 34.79], [-7.64, 7.15, 34.79], [-8.58, 5.88, 32.48], [-9.53, 0.73, 32.48], [-7.64, 3.28, 32.48], [-8.61, 1.91, 30.26], [-5.83, 2.03, 30.23], [-7.46, 6.95, 30.0], [-8.59, 5.58, 27.89], [-9.55, 0.41, 28.09], [-7.79, 3.04, 27.93]], "relaxed_positions_A": [[-0.04, 0.75, 6.6], [-2.97, 2.34, 7.22], [-4.02, 1.05, 6.74], [-1.34, 1.63, 7.07], [-3.43, 3.83, 6.88], [-5.53, 6.88, 7.09], [-2.66, 6.31, 7.45], [-3.93, 7.31, 7.7], [-1.16, 6.42, 8.21], [-1.21, 1.58, 8.89], [-2.96, 4.72, 8.19], [-1.27, 4.86, 8.89], [-2.72, 2.3, 9.04], [-4.03, 7.73, 9.37], [-1.15, 7.7, 9.38], [-5.45, 2.43, 9.38], [-4.15, 4.97, 9.5], [-0.03, 4.11, 9.82], [-4.01, 1.61, 9.9], [-4.0, 6.41, 10.45], [-1.17, 7.4, 11.06], [-5.39, 6.51, 11.48], [-2.6, 6.5, 11.45], [-0.32, 3.87, 11.55], [-4.08, 1.69, 11.62], [-1.28, 1.16, 11.93], [-0.0, 2.3, 12.2], [-0.0, 5.22, 12.58], [-2.81, 1.35, 12.75], [-2.81, 6.17, 13.13], [-4.08, 5.03, 13.4], [-1.28, 5.56, 13.71], [-3.12, 7.74, 13.78], [-5.4, 2.66, 13.89], [-2.59, 2.63, 13.91], [-3.97, 3.56, 14.32], [-1.17, 2.56, 14.9], [-1.17, 5.5, 15.44], [-2.81, 0.22, 15.47], [-1.28, 1.03, 15.71], [-2.59, 6.32, 16.0], [-3.97, 3.87, 16.02], [-1.16, 3.87, 16.02], [-5.4, 6.32, 16.04], [-4.08, 1.03, 16.32], [-0.0, 0.22, 16.57], [-3.97, 5.5, 16.6], [-3.97, 2.56, 17.14], [-1.17, 3.56, 17.72], [-5.4, 2.63, 18.13], [-2.59, 2.66, 18.15], [-0.32, 0.0, 18.25], [-4.08, 5.56, 18.33], [-1.28, 5.03, 18.64], [-0.0, 6.17, 18.91], [-0.0, 1.35, 19.29], [-2.81, 5.22, 19.46], [-2.81, 2.3, 19.84], [-4.08, 1.16, 20.11], [-1.27, 1.69, 20.41], [-3.1, 3.88, 20.51], [-5.39, 6.52, 20.59], [-2.57, 6.49, 20.62], [-3.97, 7.42, 21.02], [-1.15, 6.41, 21.61], [-1.16, 1.65, 22.15], [-2.79, 4.1, 22.21], [-1.27, 4.92, 22.53], [-2.59, 2.44, 22.7], [-3.99, 7.73, 22.7], [-1.14, 0.01, 22.69], [-5.4, 2.5, 22.68], [-4.06, 4.89, 23.1], [-11.2, 4.11, 23.42], [-4.01, 1.63, 23.22], [-4.0, 6.43, 23.89], [-1.13, 7.35, 24.37], [-5.42, 6.51, 24.83], [-2.69, 6.81, 24.93], [-0.21, 3.76, 25.12], [-4.13, 1.61, 24.96], [-1.32, 1.08, 25.29], [-0.03, 2.16, 25.7], [-2.95, 0.62, 25.72], [-5.66, 0.75, 6.6], [-8.59, 2.34, 7.22], [-9.63, 1.05, 6.74], [-6.95, 1.63, 7.07], [-9.04, 3.83, 6.88], [-11.15, 6.88, 7.09], [-8.28, 6.31, 7.45], [-9.55, 7.31, 7.7], [-6.77, 6.42, 8.21], [-6.82, 1.58, 8.89], [-8.57, 4.72, 8.19], [-6.88, 4.86, 8.89], [-8.33, 2.3, 9.04], [-9.64, 7.73, 9.37], [-6.77, 7.7, 9.38], [-11.06, 2.43, 9.38], [-9.76, 4.97, 9.5], [-5.64, 4.11, 9.82], [-9.63, 1.61, 9.9], [-9.61, 6.41, 10.45], [-6.79, 7.4, 11.06], [-11.0, 6.51, 11.48], [-8.21, 6.5, 11.45], [-5.93, 3.87, 11.55], [-9.7, 1.69, 11.62], [-6.89, 1.16, 11.93], [-5.61, 2.3, 12.2], [-5.61, 5.22, 12.58], [-8.42, 1.35, 12.75], [-8.42, 6.17, 13.13], [-9.7, 5.03, 13.4], [-6.89, 5.56, 13.71], [-8.74, 7.74, 13.78], [-11.01, 2.66, 13.89], [-8.2, 2.63, 13.91], [-9.59, 3.56, 14.32], [-6.78, 2.56, 14.9], [-6.78, 5.5, 15.44], [-8.42, 0.22, 15.47], [-6.89, 1.03, 15.71], [-8.2, 6.32, 16.0], [-9.58, 3.87, 16.02], [-6.78, 3.87, 16.02], [-11.01, 6.32, 16.04], [-9.7, 1.03, 16.32], [-5.61, 0.22, 16.57], [-9.59, 5.5, 16.6], [-9.59, 2.56, 17.14], [-6.78, 3.56, 17.72], [-11.01, 2.63, 18.13], [-8.2, 2.66, 18.15], [-5.93, 0.0, 18.25], [-9.7, 5.56, 18.33], [-6.89, 5.03, 18.64], [-5.61, 6.17, 18.91], [-5.61, 1.35, 19.29], [-8.42, 5.22, 19.46], [-8.42, 2.3, 19.84], [-9.7, 1.16, 20.11], [-6.9, 1.69, 20.4], [-8.73, 3.88, 20.51], [-11.0, 6.51, 20.59], [-8.19, 6.5, 20.61], [-9.58, 7.42, 21.02], [-6.77, 6.44, 21.6], [-6.79, 1.66, 22.13], [-8.42, 4.11, 22.2], [-6.89, 4.93, 22.46], [-8.21, 2.46, 22.72], [-9.59, 0.01, 22.7], [-6.76, 0.03, 22.7], [-11.02, 2.5, 22.75], [-9.65, 4.91, 23.13], [-5.62, 4.11, 23.32], [-9.62, 1.64, 23.27], [-9.57, 6.48, 23.89], [-6.71, 7.48, 24.39], [-11.0, 6.49, 24.82], [-8.27, 6.91, 24.95], [-6.01, 3.79, 24.96], [-9.74, 1.59, 25.02], [-6.83, 1.14, 25.43], [-5.56, 2.32, 25.7], [-8.47, 0.74, 25.81], [-1.09, 4.68, 39.29], [-9.51, 4.72, 39.54], [-0.17, 2.05, 39.54], [-1.1, 0.8, 37.08], [-2.06, 3.39, 37.17], [-0.14, 5.96, 37.16], [-1.1, 4.67, 34.85], [-9.53, 4.69, 34.85], [-0.16, 2.08, 34.85], [-1.1, 0.8, 32.54], [-2.04, 3.4, 32.54], [-0.16, 5.95, 32.54], [-1.23, 4.71, 30.35], [-9.64, 4.75, 30.17], [-0.14, 2.22, 30.29], [-0.82, 1.4, 27.9], [-2.18, 3.77, 27.84], [-11.03, 5.25, 26.54], [-4.84, 7.26, 39.29], [-2.02, 7.3, 39.54], [-3.91, 4.64, 39.54], [-4.84, 3.38, 37.08], [-5.8, 5.97, 37.17], [-3.88, 0.8, 37.16], [-4.84, 7.26, 34.85], [-2.04, 7.27, 34.85], [-3.9, 4.66, 34.85], [-4.84, 3.38, 32.54], [-5.78, 5.98, 32.54], [-3.9, 0.78, 32.54], [-4.73, 7.31, 30.33], [-1.82, 7.32, 30.05], [-4.02, 4.7, 30.09], [-4.96, 3.16, 27.93], [-6.05, 5.26, 26.44], [-3.71, 0.78, 28.14], [-8.58, 2.09, 39.29], [-5.77, 2.14, 39.54], [-7.65, 7.22, 39.54], [-8.58, 5.97, 37.08], [-9.54, 0.81, 37.17], [-7.62, 3.38, 37.16], [-8.58, 2.09, 34.85], [-5.78, 2.11, 34.85], [-7.64, 7.24, 34.85], [-8.58, 5.96, 32.54], [-9.53, 0.82, 32.54], [-7.64, 3.37, 32.54], [-8.59, 1.99, 30.32], [-5.82, 2.1, 30.29], [-7.44, 7.02, 30.03], [-8.57, 5.62, 27.89], [-9.57, 0.45, 28.16], [-7.76, 3.08, 27.97]], "largest_force_eV_per_A": 0.043}, "notes_on_the_results": {"warnings": ["Alone, the slab of Si₃N₄ has states deep in its gap, as a face that isn't fully reconstructed does. Its bare levels, the dipole and the work may therefore be far from a real surface's, and so may the line-up where the crystals hardly bond.", "The joined cell has rearranged, moving an atom of Sn in PtSn₂ by 1.7 Å, and another search could end elsewhere.", "The crystals have begun to react or mix, and the values include that. These atoms have lost at least half of their shortest bonds to their own crystal, and are bonded to the other: 1 Sn of PtSn₂ (from Pt to N)."]}, "run_times": ["structure search with the learned potential PET-MAD and D3 (222 atoms): 719 s on 16 vCPUs (Intel Xeon).", "r²SCAN+rVV10 potentials and edges of a bulk crystal in our DFT code (28 atoms): 8 s on 16 vCPUs (AMD EPYC).", "HSE06 band edges of a bulk crystal in our DFT code (28 atoms): 12 s on 16 vCPUs (AMD EPYC).", "r²SCAN+rVV10 relaxation of a slab in our DFT code, 5 runs (54 to 222 atoms): 90 to 959 s each on 16 vCPUs (AMD EPYC).", "r²SCAN+rVV10 single point of a slab in our DFT code, 2 runs (222 atoms): 240 to 281 s each on 60 vCPUs (AMD EPYC, Intel Xeon).", "r²SCAN+rVV10 single point of a slab in our DFT code, 3 runs (54 to 168 atoms): 97 to 186 s each on 16 vCPUs (AMD EPYC, Intel Xeon)."]}